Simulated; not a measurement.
{"formula": "Zr5ZnSi3", "space_group": "P6_3/mcm", "property": "Bader charges", "method": {"name": "r²SCAN, with Bader's analysis of the density", "program": "our DFT code", "known_error": "In our tests on over 100 crystals, our DFT code's and VASP's mean charges of an element differed by 0.01 e in the median, and by about 0.3 e at most, in perchlorates, where our DFT code's match a calculation with all the electrons."}, "notes": ["Sites are numbered by element in the order of the structure's list, and are given only where an element's atoms differ by 0.05 e or more.", "A Bader charge is not an oxidation state: in a salt it's usually smaller, and in an alloy it also counts how the atoms share the space.", "Our own script averages the atoms' charges, and gives any maximum of the density on a bond between two like atoms of a non-metal or metalloid to those atoms.", "Electrons between the atoms, as in an electride, count as an atom's unless the density has a maximum there."], "structure": {"cell": {"a": 8.203, "c": 5.669}, "sites": [["Zr", "4d", "1/3", "2/3", 0], ["Zr", "6g", 0.2798, 0, 0.25], ["Zn", "2b", 0, 0, 0], ["Si", "6g", 0.6208, 0, 0.25]], "relaxed_in": "r²SCAN", "starting_structure": "a guess, made by putting other elements into another crystal's structure, and relaxing or resizing it with learned potentials"}, "values": {"mean_charges_e": {"Zr": 1.22, "Zn": -0.83, "Si": -1.75}, "charges_of_unlike_sites_e": {"Zr1": 1.04, "Zr2": 1.33}, "mean_basin_volumes_Å3": {"Zr": 15.4, "Zn": 17.3, "Si": 23.7}}, "ground_state": {"method": "r²SCAN", "program": "our DFT code", "energy_above_hull_meV_per_atom": 99, "magnetic_order": "none"}, "run_times": {"this_property": ["Our DFT code, r²SCAN single point with Bader charges (18 atoms, 324 k-points): 46 s on 4 vCPUs (Intel Xeon)."]}}